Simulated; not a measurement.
{"series": "Paramagnetic pairs with a vacancy of C in 3C-SiC, at the charge 0", "what_changes": "its partner (a small v is a vacancy)", "about": "These values are gathered from the members' own records, and the series may have further members that aren't given here. A pair of members is compared in the methods that have both. The methods disagree on it if two put it in opposite orders, each by more than any stated margin, and it's otherwise too close to tell if one is within that margin. Signs are counted likewise. A percentage is null where the mean size is within the margin. Agreement between methods doesn't show that they're right.", "quantities": [{"quantity": "the principal hyperfine coupling of ¹³C, for the shell and along the axis where it's largest in HSE06, in MHz", "methods_and_checks": ["These are calculated by DFT in VASP, in HSE06, a dielectric-dependent PBE0, r²SCAN and PBEsol, all at HSE06's static structure, with no spin–orbit coupling. Even in the hybrids, a small isotropic part can be off by tens of per cent or more for that reason, as each record's tests on radicals show. Each cell has one k-point. For the same spin density a coupling goes as 1/S. Against measured couplings, HSE06's median error in size was 7% for nuclei other than transition-metal guests' own, which passed our check, and 39% for those, which missed it: d³ and d⁵ ions were too small, and the d⁷ and d⁸ ions of Co, Ni and Cu too large."], "members": [{"member": "Al_Si, S = 1/2", "note": "no value for PBEsol, whose state differs from HSE06's; its own record has a further note", "HSE06": 31.5, "DD-PBE0": 32.5, "r²SCAN": 36.8}, {"member": "B_C, S = 1/2", "note": "its own record has a further note", "HSE06": 27.0, "DD-PBE0": 26.3, "r²SCAN": 30.3}, {"member": "H_i, S = 1/2", "note": "no value for PBEsol, whose state differs from HSE06's; its own record has a further note", "HSE06": 35.7, "DD-PBE0": 34.6, "r²SCAN": 40.3}, {"member": "N_C, S = 1/2", "note": "its own record has a further note", "HSE06": 50.9, "DD-PBE0": 50.2, "r²SCAN": 54.9}, {"member": "P_Si, S = 1/2", "note": "no value for PBEsol, whose state differs from HSE06's; its own record has a further note", "HSE06": 45.0, "DD-PBE0": 45.8, "r²SCAN": 49.9}, {"member": "v_Si, S = 1", "note": "its own record has a further note", "HSE06": 117.0, "DD-PBE0": 110.0, "r²SCAN": 133.0}]}, {"quantity": "the principal hyperfine coupling of ²⁹Si, for the shell and along the axis where it's largest in HSE06, in MHz", "methods_and_checks": ["These are calculated by DFT in VASP, in HSE06, a dielectric-dependent PBE0, r²SCAN and PBEsol, all at HSE06's static structure, with no spin–orbit coupling. Even in the hybrids, a small isotropic part can be off by tens of per cent or more for that reason, as each record's tests on radicals show. Each cell has one k-point. For the same spin density a coupling goes as 1/S. Against measured couplings, HSE06's median error in size was 7% for nuclei other than transition-metal guests' own, which passed our check, and 39% for those, which missed it: d³ and d⁵ ions were too small, and the d⁷ and d⁸ ions of Co, Ni and Cu too large."], "members": [{"member": "Al_Si, S = 1/2", "note": "no value for PBEsol, whose state differs from HSE06's; its own record has a further note", "HSE06": -446.0, "DD-PBE0": -406.0, "r²SCAN": -450.0}, {"member": "B_C, S = 1/2", "note": "its own record has a further note", "HSE06": -201.0, "DD-PBE0": -195.0, "r²SCAN": -218.0}, {"member": "H_i, S = 1/2", "note": "no value for PBEsol, whose state differs from HSE06's; its own record has a further note", "HSE06": -348.0, "DD-PBE0": -332.0, "r²SCAN": -358.0}, {"member": "N_C, S = 1/2", "note": "its own record has a further note", "HSE06": -282.0, "DD-PBE0": -267.0, "r²SCAN": -290.0}, {"member": "P_Si, S = 1/2", "note": "no value for PBEsol, whose state differs from HSE06's; its own record has a further note", "HSE06": -439.0, "DD-PBE0": -343.0, "r²SCAN": -405.0}, {"member": "v_Si, S = 1", "note": "its own record has a further note", "HSE06": 12.8, "DD-PBE0": 11.5, "r²SCAN": 12.4}]}]}